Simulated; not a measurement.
{"material": "R3m InGaZnO₄(11-20) on Pnnm FeAs₂(010)", "family": "junctions of semiconductors and insulators", "design": {"substrate": "FeAs2", "film": "InGaZnO4", "fit": 1}, "method": "One abrupt interface between two stoichiometric slabs in vacuum, at 0 K, with the film strained to the substrate. Indices are on the axes of each space group's standard setting. Each crystal was relaxed beforehand in r²SCAN+rVV10 in VASP. The learned potential PET-MAD ranked its faces and endings, and with D3 chose the arrangement, and but for magnetic metals and some other magnets set the film's thinning and inner displacements and each slab's far face, which DFT holds as they are. r²SCAN+rVV10 in our DFT code (PAW, 480 eV, dipole correction) relaxed up to 6 Å on each side of the interface, and the same atoms of each slab alone, for up to three pairs of endings. The values are those of the pair with the highest work of separation less the cost of its two cuts, which is the potential's less what the bare slabs gain in DFT. Band edges are those of the unstrained bulk crystals in HSE06, plus any spin–orbit shift from r²SCAN in VASP, lined up by the atoms' potentials in each slab's middle, and followed to the interface along any field there.", "check_against_measurements": {"summary": "The valence offsets were compared with published measurements on 103 pairs, whatever face was measured, and the conduction offsets on 40, many of them derived from measured gaps. They were 0.91 and 0.93 eV off (root mean square). Half of the valence offsets were within 0.38 eV, but 19 missed by over 1 eV, and the worst by 3.9 eV. Sorted afterwards, those with a face that is said to be made neutral by a partly filled plane, or with a warning of a field, did no better than predicting no change, and those with a gap of over 6 eV were about 1.2 eV off. The work and the dipole are unchecked. About a fifth of the library was added after this comparison: most of its magnets, ordered alloys and semimetals, every crystal of over 24 atoms, and those with Pr, Nd or a noble gas.", "properties": {"valence offset": {"bar": "missed, with a mean error in a change of 0.92 eV, against a bar of 0.35 and 1.76 for predicting no change", "least_change_taken_as_resolved": "0.95 eV"}, "conduction offset": {"bar": "missed, with a mean error in a change of 0.70 eV, against a bar of 0.35 and 1.42 for predicting no change", "least_change_taken_as_resolved": "0.95 eV"}}}, "known_limit": "Our DFT code often warns that a k-mesh, which is shifted off Γ, lacks the crystal's symmetry. For 107 bulk crystals with that warning, the HSE06 gaps were within 0.1 eV of VASP's. Its effect on the slabs is untested.", "warnings": ["FeAs₂ is taken to have no magnetic order, and so has no spin here, whether or not r²SCAN would give it a moment.", "InGaZnO₄ is a small ordered cell, which stands for a crystal whose mixed atoms are usually disordered. Its gap and band edges may differ from a random one's by a few tenths of an eV.", "Nothing tests how far the two crystals would react in time, or whether this interface could be grown. Other faces, endings or oxygen contents can give very different values."], "caution": "Some of these results are doubtful; see the notes after them.", "substrate": {"formula": "FeAs2", "space_group": "Pnnm", "lattice_lengths_A": [5.241, 5.952, 2.864], "face": "(010)", "cells_in_the_ending": 1, "outer_planes_before_relaxing": "As, Fe at 0.8 Å, As at 1.6 Å, As at 3.0 Å", "on_the_relaxed_bare_face": "each element's outermost atom lies at a depth of 0.0 Å for As and 1.0 Å for Fe", "hse06_gap_eV": 1.32, "r2scan_rvv10_gap_without_spin_orbit_coupling_eV": 0.52, "spin_orbit_coupling_included": true, "bare_ionisation_energy_eV": 5.91, "bare_electron_affinity_eV": 4.59}, "film": {"formula": "InGaZnO4", "space_group": "R3m", "lattice_lengths_A": [3.31, 3.31, 25.721], "face": "(11-20)", "cells_in_the_ending": 1, "outer_planes_before_relaxing": "InGaZnO₄, InGaZnO₄ at 1.7 Å", "on_the_relaxed_bare_face": "each element's outermost atom lies at a depth of 0.0 Å for O, 0.2 Å for In, 0.3 Å for Ga and 0.4 Å for Zn", "note": "The lattice lengths are the unstrained crystal's, and the bare levels the strained film's.", "hse06_gap_eV": 2.99, "r2scan_rvv10_gap_without_spin_orbit_coupling_eV": 1.71, "spin_orbit_coupling_included": true, "bare_ionisation_energy_eV": 7.17, "bare_electron_affinity_eV": 4.18}, "fit": "2 cells of InGaZnO₄(11-20) on 7 of FeAs₂(010), with [1-100] along [101], in 105.1 Å² and 322 atoms; the film is strained by +4.7% and +2.1% in the plane and −2.9% along its normal", "values": {"valence_offset_eV": -1.68, "conduction_offset_eV": -0.01, "work_of_separation_J_per_m2": 0.97, "shortest_distance_across_A": 1.77, "interface_dipole_eV": -0.42, "alignment": "between types I and II, as the two conduction edges are nearly level"}, "standard_errors": {}, "definitions": {"valence_offset_eV": "The film's valence edge less the substrate's.", "conduction_offset_eV": "The film's conduction edge less the substrate's.", "work_of_separation_J_per_m2": "The energy to part the interface into two relaxed slabs, with the film still strained.", "shortest_distance_across_A": "The shortest distance between an atom of the substrate and one of the film.", "interface_dipole_eV": "How far joining raises the film's levels against the substrate's, from where a common vacuum level puts them."}, "search": ["the learned potential PET-MAD, with D3's dispersion, relaxed 32 placings, and has a work of separation of 1.13 J/m² for this one", "FeAs₂ ends, before relaxing and in one cell of its face, in As, Fe at 0.8 Å, As at 1.6 Å, As at 3.0 Å", "InGaZnO₄ ends, before relaxing and in one cell of its face, in InGaZnO₄, InGaZnO₄ at 1.7 Å"], "other_endings": [], "bonding": "shortest distance across 1.77 Å (O–As, the film's atom first); contacts within 1.17 times their covalent radii and 0.7 Å of both atoms' shortest: O–As 1.9 per nm² at 1.77–1.80 Å, O–Fe 1.0 per nm² at 2.04 Å, Ga–As 1.0 per nm² at 2.43 Å, Zn–As 1.9 per nm² at 2.47–2.49 Å, In–Fe 1.0 per nm² at 2.51 Å, In–As 1.9 per nm² at 2.61–2.87 Å", "structure": {"cell_A": [[2.864, 5.241, 0.0], [-14.318, 10.482, 0.0], [0.0, 0.0, 53.76]], "symbols": "As Fe As As Fe As As Fe As As Fe As As Fe As As Fe As As Fe As As Fe As As Fe As As Fe As As Fe As As Fe As As Fe As As Fe As As Fe As As Fe As As Fe As As Fe As As Fe As As Fe As As Fe As As Fe As As Fe As As Fe As As Fe As As Fe As As Fe As As Fe As As Fe As As Fe As As Fe As As Fe As As Fe As As Fe As As Fe As As Fe As As Fe As As Fe As As Fe As As Fe As As Fe As As Fe As As Fe As As Fe As As Fe As As Fe As As Fe As As Fe As As Fe As As Fe As As Fe As As Fe As As Fe As As Fe As As Fe As As Fe As Zn In Ga O O O O Zn In Ga O O O O Zn In Ga O O O O Zn In Ga O O O O Zn In Ga O O O O Zn In Ga O O O O Zn In Ga O O O O Zn In Ga O O O O Zn In Ga O O O O Zn In Ga O O O O Zn In Ga O O O O Zn In Ga O O O O Zn In Ga O O O O Zn In Ga O O O O Zn In Ga O O O O Zn In Ga O O O O Zn In Ga O O O O Zn In Ga O O O O Zn In Ga O O O O Zn In Ga O O O O Zn In Ga O O O O Zn In Ga O O O O", "substrate_atoms": 168, "positions_from_the_learned_potential_A": [[-11.45, 14.77, 6.77], [-10.02, 13.17, 7.73], [-11.45, 11.44, 8.42], [-10.02, 14.04, 9.8], [-11.45, 10.49, 10.59], [-10.02, 12.15, 11.41], [-11.45, 14.79, 12.73], [-10.02, 13.1, 13.55], [-11.45, 11.42, 14.37], [-10.02, 14.04, 15.71], [-11.45, 10.48, 16.52], [-10.02, 12.17, 17.34], [-11.45, 14.79, 18.68], [-10.02, 13.1, 19.5], [-11.45, 11.42, 20.32], [-10.02, 14.04, 21.66], [-11.45, 10.48, 22.48], [-10.02, 12.17, 23.29], [-11.47, 14.75, 24.6], [-10.04, 13.08, 25.41], [-11.47, 11.38, 26.22], [-10.08, 14.02, 27.52], [-11.54, 10.46, 28.35], [-10.11, 12.14, 29.05], [-11.45, 9.53, 6.77], [-10.02, 7.93, 7.73], [-8.59, 11.44, 8.42], [-10.02, 8.8, 9.8], [-8.59, 10.49, 10.59], [-7.16, 12.15, 11.41], [-11.45, 9.55, 12.73], [-10.02, 7.86, 13.55], [-8.59, 11.42, 14.37], [-10.02, 8.8, 15.71], [-8.59, 10.48, 16.52], [-7.16, 12.17, 17.34], [-11.45, 9.55, 18.68], [-10.02, 7.86, 19.5], [-8.59, 11.42, 20.32], [-10.02, 8.8, 21.66], [-8.59, 10.48, 22.48], [-7.16, 12.17, 23.29], [-11.47, 9.52, 24.6], [-10.02, 7.87, 25.42], [-8.57, 11.42, 26.25], [-10.02, 8.84, 27.53], [-8.57, 10.55, 28.42], [-7.15, 12.29, 29.15], [-5.72, 9.53, 6.77], [-4.3, 7.93, 7.73], [-5.72, 6.2, 8.42], [-4.29, 8.8, 9.8], [-5.72, 5.25, 10.59], [-4.29, 6.91, 11.41], [-5.73, 9.55, 12.73], [-4.3, 7.86, 13.55], [-5.73, 6.18, 14.37], [-4.3, 8.8, 15.71], [-5.73, 5.24, 16.52], [-4.3, 6.93, 17.34], [-5.73, 9.55, 18.68], [-4.3, 7.86, 19.5], [-5.73, 6.18, 20.32], [-4.3, 8.8, 21.66], [-5.73, 5.24, 22.48], [-4.3, 6.93, 23.29], [-5.72, 9.56, 24.63], [-4.28, 7.88, 25.45], [-5.73, 6.21, 26.23], [-4.24, 8.91, 27.58], [-5.73, 5.37, 28.35], [-4.26, 6.93, 29.06], [-8.59, 9.53, 6.77], [-7.16, 7.93, 7.73], [-5.72, 11.44, 8.42], [-7.16, 8.8, 9.8], [-5.72, 10.49, 10.59], [-7.16, 6.91, 11.41], [-8.59, 9.55, 12.73], [-7.16, 7.86, 13.55], [-5.73, 11.42, 14.37], [-7.16, 8.8, 15.71], [-5.73, 10.48, 16.52], [-7.16, 6.93, 17.34], [-8.59, 9.55, 18.68], [-7.16, 7.86, 19.5], [-5.73, 11.42, 20.32], [-7.16, 8.8, 21.66], [-5.73, 10.48, 22.48], [-7.16, 6.93, 23.29], [-8.59, 9.56, 24.62], [-7.16, 7.89, 25.43], [-5.72, 11.43, 26.26], [-7.16, 8.85, 27.57], [-5.68, 10.51, 28.42], [-7.21, 7.06, 29.22], [-5.72, 4.29, 6.77], [-1.43, 7.93, 7.73], [-2.86, 6.2, 8.42], [-4.29, 3.56, 9.8], [-2.86, 5.25, 10.59], [-1.43, 6.91, 11.41], [-5.73, 4.31, 12.73], [-1.43, 7.86, 13.55], [-2.86, 6.18, 14.37], [-4.3, 3.56, 15.71], [-2.86, 5.24, 16.52], [-1.43, 6.93, 17.34], [-5.73, 4.31, 18.68], [-1.43, 7.86, 19.5], [-2.86, 6.18, 20.32], [-4.3, 3.56, 21.66], [-2.86, 5.24, 22.48], [-1.43, 6.93, 23.29], [-5.72, 4.31, 24.62], [-1.43, 7.87, 25.44], [-2.85, 6.18, 26.23], [-4.29, 3.61, 27.61], [-2.82, 5.28, 28.33], [-1.37, 6.94, 29.17], [0.0, 4.29, 6.77], [1.43, 2.69, 7.73], [0.0, 0.96, 8.42], [1.43, 3.56, 9.8], [-14.32, 10.49, 10.59], [-12.88, 12.15, 11.41], [0.0, 4.31, 12.73], [1.43, 2.62, 13.55], [-0.0, 0.94, 14.37], [1.43, 3.56, 15.71], [0.0, 0.0, 16.52], [-12.89, 12.17, 17.34], [0.0, 4.31, 18.68], [1.43, 2.62, 19.5], [-0.0, 0.94, 20.32], [1.43, 3.56, 21.66], [0.0, 0.0, 22.48], [-12.89, 12.17, 23.29], [-0.01, 4.29, 24.62], [1.41, 2.59, 25.44], [-0.03, 0.9, 26.19], [1.39, 3.56, 27.59], [2.81, 5.23, 28.28], [-12.99, 12.07, 29.06], [-2.86, 4.29, 6.77], [-1.43, 2.69, 7.73], [0.0, 6.2, 8.42], [-1.43, 3.56, 9.8], [0.0, 5.25, 10.59], [-1.43, 1.67, 11.41], [-2.86, 4.31, 12.73], [-1.43, 2.62, 13.55], [-0.0, 6.18, 14.37], [-1.43, 3.56, 15.71], [-0.0, 5.24, 16.52], [-1.43, 1.69, 17.34], [-2.86, 4.31, 18.68], [-1.43, 2.62, 19.5], [-0.0, 6.18, 20.32], [-1.43, 3.56, 21.66], [-0.0, 5.24, 22.48], [-1.43, 1.69, 23.29], [-2.87, 4.3, 24.62], [-1.44, 2.62, 25.42], [-0.01, 6.16, 26.25], [-1.44, 3.58, 27.55], [-0.0, 5.27, 28.39], [-1.43, 1.67, 29.1], [-2.58, 5.61, 46.61], [-6.15, 5.79, 46.73], [-6.42, 10.81, 46.71], [-8.12, 7.03, 46.86], [-8.09, 11.6, 46.89], [-4.91, 9.69, 46.99], [-4.19, 6.57, 46.88], [-3.59, 3.11, 45.4], [-4.37, 8.22, 45.42], [-8.0, 8.06, 45.32], [-7.1, 9.74, 45.25], [-9.79, 9.0, 45.42], [-6.22, 7.15, 45.08], [-5.36, 4.16, 45.4], [-2.14, 5.75, 43.68], [-5.7, 5.6, 43.68], [-6.54, 10.63, 43.68], [-8.59, 7.14, 43.7], [-8.33, 11.64, 43.73], [-4.78, 9.7, 43.72], [-3.83, 6.82, 43.71], [-3.57, 3.14, 42.11], [-4.33, 8.25, 42.11], [-7.98, 8.0, 42.11], [-7.07, 9.72, 42.11], [-9.7, 9.03, 42.11], [-6.23, 7.05, 42.11], [-5.29, 4.21, 42.11], [-2.14, 5.76, 40.5], [-5.76, 5.63, 40.5], [-6.55, 10.62, 40.5], [-8.5, 7.09, 40.5], [-8.27, 11.65, 40.5], [-4.8, 9.67, 40.5], [-3.86, 6.83, 40.5], [-3.57, 3.14, 38.89], [-4.33, 8.25, 38.89], [-7.98, 8.0, 38.89], [-7.07, 9.72, 38.89], [-9.7, 9.03, 38.89], [-6.23, 7.05, 38.89], [-5.29, 4.21, 38.89], [-2.14, 5.76, 37.29], [-5.76, 5.63, 37.28], [-6.55, 10.62, 37.28], [-8.5, 7.09, 37.28], [-8.27, 11.65, 37.29], [-4.8, 9.67, 37.29], [-3.86, 6.83, 37.28], [-3.57, 3.14, 35.68], [-4.33, 8.25, 35.68], [-7.98, 8.0, 35.68], [-7.07, 9.72, 35.68], [-9.7, 9.03, 35.68], [-6.23, 7.05, 35.68], [-5.29, 4.21, 35.68], [-2.21, 5.79, 34.15], [-5.88, 5.52, 34.09], [-6.6, 10.56, 33.97], [-8.51, 6.96, 34.3], [-8.32, 11.59, 34.06], [-4.87, 9.58, 34.05], [-3.99, 6.73, 34.0], [-3.74, 3.22, 32.56], [-4.82, 8.09, 32.51], [-8.17, 7.58, 32.57], [-7.0, 9.06, 32.64], [-9.72, 8.94, 32.62], [-6.43, 6.59, 32.31], [-2.71, 9.16, 32.49], [-2.32, 5.97, 31.23], [-6.09, 5.0, 30.8], [-6.94, 10.06, 31.01], [-6.5, 11.5, 32.05], [-8.63, 9.92, 30.3], [-5.37, 9.55, 30.24], [-3.96, 7.09, 30.84], [-11.17, 8.23, 46.61], [-11.88, 13.65, 46.73], [-0.69, 2.95, 46.71], [0.48, 4.41, 46.86], [-2.36, 3.74, 46.89], [0.81, 1.82, 46.99], [-9.92, 14.43, 46.88], [-9.31, 10.97, 45.4], [-12.96, 10.85, 45.42], [0.59, 5.44, 45.32], [-1.37, 1.88, 45.25], [-1.2, 6.37, 45.42], [2.37, 4.53, 45.08], [-11.09, 12.02, 45.4], [-10.73, 8.37, 43.68], [-11.43, 13.46, 43.68], [-0.81, 2.77, 43.68], [0.0, 4.52, 43.7], [-2.61, 3.78, 43.73], [0.95, 1.84, 43.72], [-12.42, 9.44, 43.71], [-9.3, 11.0, 42.11], [-12.92, 10.87, 42.11], [0.61, 5.38, 42.11], [-1.34, 1.85, 42.11], [-1.11, 6.41, 42.11], [2.36, 4.43, 42.11], [-11.02, 12.07, 42.11], [-10.73, 8.38, 40.5], [-11.49, 13.49, 40.5], [-0.82, 2.76, 40.5], [0.09, 4.47, 40.5], [-2.55, 3.79, 40.5], [0.93, 1.81, 40.5], [-12.45, 9.45, 40.5], [-9.3, 11.0, 38.89], [-12.92, 10.87, 38.89], [0.61, 5.38, 38.89], [-1.34, 1.85, 38.89], [-1.11, 6.41, 38.89], [2.36, 4.43, 38.89], [-11.02, 12.07, 38.89], [-10.73, 8.38, 37.29], [-11.49, 13.49, 37.28], [-0.82, 2.76, 37.28], [0.09, 4.47, 37.28], [-2.55, 3.79, 37.29], [0.93, 1.81, 37.29], [-12.45, 9.45, 37.28], [-9.3, 11.0, 35.68], [-12.92, 10.87, 35.68], [0.61, 5.38, 35.68], [-1.34, 1.85, 35.68], [-1.11, 6.41, 35.68], [2.36, 4.43, 35.68], [-11.02, 12.07, 35.68], [-10.8, 8.32, 34.16], [-11.5, 13.55, 34.1], [-0.8, 2.79, 34.07], [0.19, 4.48, 34.0], [-2.54, 3.81, 34.08], [0.96, 1.84, 34.03], [-12.46, 9.49, 34.02], [-9.48, 10.84, 32.75], [-12.82, 11.0, 32.39], [0.64, 5.43, 32.35], [-1.27, 1.94, 32.42], [-1.08, 6.48, 32.61], [-11.83, 15.02, 32.34], [-10.91, 12.13, 32.54], [-10.32, 8.89, 30.77], [-11.0, 13.63, 30.97], [-1.19, 3.17, 30.97], [-0.01, 4.58, 30.78], [-2.81, 4.12, 31.02], [-12.99, 12.55, 30.77], [-12.12, 9.69, 30.77]], "relaxed_positions_A": [[-11.45, 14.77, 6.77], [-10.02, 13.17, 7.73], [-11.45, 11.44, 8.42], [-10.02, 14.04, 9.8], [-11.45, 10.49, 10.59], [-10.02, 12.15, 11.41], [-11.45, 14.79, 12.73], [-10.02, 13.1, 13.55], [-11.45, 11.42, 14.37], [-10.02, 14.04, 15.71], [-11.45, 10.48, 16.52], [-10.02, 12.17, 17.34], [-11.45, 14.79, 18.68], [-10.02, 13.1, 19.5], [-11.45, 11.42, 20.32], [-10.02, 14.04, 21.66], [-11.45, 10.48, 22.48], [-10.02, 12.17, 23.29], [-11.47, 14.74, 24.6], [-10.03, 13.09, 25.43], [-11.45, 11.38, 26.25], [-10.06, 14.02, 27.55], [-11.53, 10.46, 28.4], [-10.09, 12.15, 29.11], [-11.45, 9.53, 6.77], [-10.02, 7.93, 7.73], [-8.59, 11.44, 8.42], [-10.02, 8.8, 9.8], [-8.59, 10.49, 10.59], [-7.16, 12.15, 11.41], [-11.45, 9.55, 12.73], [-10.02, 7.86, 13.55], [-8.59, 11.42, 14.37], [-10.02, 8.8, 15.71], [-8.59, 10.48, 16.52], [-7.16, 12.17, 17.34], [-11.45, 9.55, 18.68], [-10.02, 7.86, 19.5], [-8.59, 11.42, 20.32], [-10.02, 8.8, 21.66], [-8.59, 10.48, 22.48], [-7.16, 12.17, 23.29], [-11.46, 9.52, 24.62], [-10.02, 7.87, 25.44], [-8.57, 11.42, 26.26], [-10.01, 8.83, 27.57], [-8.57, 10.55, 28.43], [-7.16, 12.28, 29.2], [-5.72, 9.53, 6.77], [-4.3, 7.93, 7.73], [-5.72, 6.2, 8.42], [-4.29, 8.8, 9.8], [-5.72, 5.25, 10.59], [-4.29, 6.91, 11.41], [-5.73, 9.55, 12.73], [-4.3, 7.86, 13.55], [-5.73, 6.18, 14.37], [-4.3, 8.8, 15.71], [-5.73, 5.24, 16.52], [-4.3, 6.93, 17.34], [-5.73, 9.55, 18.68], [-4.3, 7.86, 19.5], [-5.73, 6.18, 20.32], [-4.3, 8.8, 21.66], [-5.73, 5.24, 22.48], [-4.3, 6.93, 23.29], [-5.72, 9.56, 24.65], [-4.28, 7.87, 25.48], [-5.73, 6.21, 26.25], [-4.26, 8.91, 27.64], [-5.72, 5.37, 28.39], [-4.26, 6.92, 29.12], [-8.59, 9.53, 6.77], [-7.16, 7.93, 7.73], [-5.72, 11.44, 8.42], [-7.16, 8.8, 9.8], [-5.72, 10.49, 10.59], [-7.16, 6.91, 11.41], [-8.59, 9.55, 12.73], [-7.16, 7.86, 13.55], [-5.73, 11.42, 14.37], [-7.16, 8.8, 15.71], [-5.73, 10.48, 16.52], [-7.16, 6.93, 17.34], [-8.59, 9.55, 18.68], [-7.16, 7.86, 19.5], [-5.73, 11.42, 20.32], [-7.16, 8.8, 21.66], [-5.73, 10.48, 22.48], [-7.16, 6.93, 23.29], [-8.58, 9.55, 24.63], [-7.15, 7.89, 25.45], [-5.72, 11.44, 26.29], [-7.15, 8.84, 27.63], [-5.68, 10.54, 28.44], [-7.21, 7.06, 29.31], [-5.72, 4.29, 6.77], [-1.43, 7.93, 7.73], [-2.86, 6.2, 8.42], [-4.29, 3.56, 9.8], [-2.86, 5.25, 10.59], [-1.43, 6.91, 11.41], [-5.73, 4.31, 12.73], [-1.43, 7.86, 13.55], [-2.86, 6.18, 14.37], [-4.3, 3.56, 15.71], [-2.86, 5.24, 16.52], [-1.43, 6.93, 17.34], [-5.73, 4.31, 18.68], [-1.43, 7.86, 19.5], [-2.86, 6.18, 20.32], [-4.3, 3.56, 21.66], [-2.86, 5.24, 22.48], [-1.43, 6.93, 23.29], [-5.72, 4.32, 24.63], [-1.43, 7.86, 25.47], [-2.86, 6.18, 26.24], [-4.32, 3.6, 27.65], [-2.83, 5.27, 28.34], [-1.4, 6.92, 29.21], [0.0, 4.29, 6.77], [1.43, 2.69, 7.73], [0.0, 0.96, 8.42], [1.43, 3.56, 9.8], [-14.32, 10.49, 10.59], [-12.88, 12.15, 11.41], [0.0, 4.31, 12.73], [1.43, 2.62, 13.55], [0.0, 0.94, 14.37], [1.43, 3.56, 15.71], [0.0, 0.0, 16.52], [-12.89, 12.17, 17.34], [0.0, 4.31, 18.68], [1.43, 2.62, 19.5], [0.0, 0.94, 20.32], [1.43, 3.56, 21.66], [0.0, 0.0, 22.48], [-12.89, 12.17, 23.29], [-0.0, 4.28, 24.63], [1.41, 2.58, 25.47], [-0.03, 0.89, 26.22], [1.39, 3.54, 27.63], [2.78, 5.2, 28.32], [-13.01, 12.03, 29.1], [-2.86, 4.29, 6.77], [-1.43, 2.69, 7.73], [0.0, 6.2, 8.42], [-1.43, 3.56, 9.8], [0.0, 5.25, 10.59], [-1.43, 1.67, 11.41], [-2.86, 4.31, 12.73], [-1.43, 2.62, 13.55], [0.0, 6.18, 14.37], [-1.43, 3.56, 15.71], [0.0, 5.24, 16.52], [-1.43, 1.69, 17.34], [-2.86, 4.31, 18.68], [-1.43, 2.62, 19.5], [0.0, 6.18, 20.32], [-1.43, 3.56, 21.66], [0.0, 5.24, 22.48], [-1.43, 1.69, 23.29], [-2.87, 4.29, 24.62], [-1.44, 2.61, 25.45], [-0.02, 6.16, 26.26], [-1.44, 3.55, 27.58], [-0.01, 5.26, 28.39], [-1.44, 1.64, 29.17], [-2.58, 5.6, 46.67], [-6.15, 5.78, 46.79], [-6.41, 10.8, 46.77], [-8.11, 7.02, 46.92], [-8.09, 11.59, 46.96], [-4.91, 9.68, 47.05], [-4.18, 6.56, 46.94], [-3.58, 3.1, 45.46], [-4.36, 8.21, 45.48], [-8.0, 8.05, 45.38], [-7.09, 9.73, 45.31], [-9.78, 8.99, 45.48], [-6.22, 7.14, 45.14], [-5.35, 4.15, 45.46], [-2.13, 5.74, 43.74], [-5.7, 5.59, 43.75], [-6.54, 10.62, 43.74], [-8.58, 7.13, 43.77], [-8.33, 11.63, 43.8], [-4.77, 9.69, 43.79], [-3.82, 6.81, 43.77], [-3.57, 3.13, 42.17], [-4.32, 8.24, 42.17], [-7.97, 7.99, 42.17], [-7.06, 9.71, 42.17], [-9.7, 9.02, 42.17], [-6.23, 7.04, 42.17], [-5.28, 4.2, 42.17], [-2.13, 5.75, 40.56], [-5.75, 5.62, 40.56], [-6.54, 10.61, 40.56], [-8.49, 7.08, 40.56], [-8.27, 11.64, 40.56], [-4.79, 9.66, 40.56], [-3.85, 6.82, 40.56], [-3.57, 3.13, 38.96], [-4.32, 8.24, 38.95], [-7.97, 7.99, 38.95], [-7.06, 9.71, 38.95], [-9.7, 9.02, 38.96], [-6.23, 7.04, 38.96], [-5.28, 4.2, 38.95], [-2.13, 5.75, 37.35], [-5.75, 5.62, 37.35], [-6.54, 10.61, 37.35], [-8.49, 7.08, 37.35], [-8.27, 11.64, 37.35], [-4.79, 9.66, 37.35], [-3.85, 6.82, 37.35], [-3.57, 3.13, 35.74], [-4.32, 8.24, 35.74], [-7.97, 7.99, 35.74], [-7.06, 9.71, 35.74], [-9.7, 9.02, 35.74], [-6.23, 7.04, 35.74], [-5.28, 4.2, 35.74], [-2.23, 5.8, 34.21], [-5.87, 5.51, 34.13], [-6.61, 10.55, 34.03], [-8.51, 6.93, 34.38], [-8.34, 11.58, 34.13], [-4.86, 9.57, 34.11], [-3.99, 6.73, 34.05], [-3.73, 3.2, 32.64], [-4.82, 8.11, 32.52], [-8.16, 7.55, 32.65], [-7.04, 9.05, 32.76], [-9.71, 8.94, 32.69], [-6.41, 6.58, 32.36], [-2.69, 9.14, 32.58], [-2.27, 5.92, 31.32], [-6.02, 4.95, 30.85], [-6.93, 10.02, 31.12], [-6.5, 11.48, 32.13], [-8.61, 9.94, 30.38], [-5.3, 9.46, 30.5], [-3.92, 7.02, 30.88], [-11.17, 8.22, 46.67], [-11.87, 13.64, 46.79], [-0.68, 2.94, 46.77], [0.48, 4.4, 46.92], [-2.36, 3.72, 46.96], [0.82, 1.81, 47.05], [-9.91, 14.42, 46.94], [-9.31, 10.96, 45.46], [-12.95, 10.84, 45.48], [0.6, 5.43, 45.38], [-1.37, 1.87, 45.31], [-1.19, 6.36, 45.48], [2.37, 4.52, 45.14], [-11.08, 12.01, 45.46], [-10.72, 8.36, 43.74], [-11.42, 13.45, 43.75], [-0.81, 2.76, 43.74], [0.01, 4.51, 43.77], [-2.6, 3.77, 43.8], [0.95, 1.83, 43.79], [-12.41, 9.43, 43.77], [-9.29, 10.99, 42.17], [-12.91, 10.86, 42.17], [0.62, 5.37, 42.17], [-1.33, 1.84, 42.17], [-1.11, 6.4, 42.17], [2.36, 4.42, 42.17], [-11.01, 12.06, 42.17], [-10.72, 8.37, 40.56], [-11.48, 13.48, 40.56], [-0.81, 2.75, 40.56], [0.1, 4.46, 40.56], [-2.54, 3.78, 40.56], [0.93, 1.8, 40.56], [-12.44, 9.44, 40.56], [-9.29, 10.99, 38.96], [-12.91, 10.86, 38.95], [0.62, 5.37, 38.95], [-1.33, 1.84, 38.95], [-1.11, 6.4, 38.96], [2.36, 4.42, 38.96], [-11.01, 12.06, 38.95], [-10.72, 8.37, 37.35], [-11.48, 13.48, 37.35], [-0.81, 2.75, 37.35], [0.1, 4.46, 37.35], [-2.54, 3.78, 37.35], [0.93, 1.8, 37.35], [-12.44, 9.44, 37.35], [-9.29, 10.99, 35.74], [-12.91, 10.86, 35.74], [0.62, 5.37, 35.74], [-1.33, 1.84, 35.74], [-1.11, 6.4, 35.74], [2.36, 4.42, 35.74], [-11.01, 12.06, 35.74], [-10.8, 8.31, 34.22], [-11.48, 13.54, 34.15], [-0.79, 2.78, 34.14], [0.2, 4.46, 34.09], [-2.53, 3.81, 34.16], [0.98, 1.83, 34.09], [-12.44, 9.48, 34.1], [-9.46, 10.85, 32.76], [-12.79, 10.98, 32.45], [0.65, 5.42, 32.45], [-1.27, 1.92, 32.52], [-1.06, 6.47, 32.71], [-11.83, 15.02, 32.43], [-10.9, 12.16, 32.56], [-10.29, 8.86, 30.85], [-11.05, 13.69, 30.99], [-1.18, 3.13, 31.06], [-0.02, 4.56, 30.91], [-2.78, 4.08, 31.12], [-13.02, 12.52, 30.8], [-12.08, 9.69, 30.84]], "largest_force_eV_per_A": 0.068}, "notes_on_the_results": {"warnings": ["Alone, the slab of FeAs₂ has states deep in its gap, as a face that isn't fully reconstructed does. Its bare levels, the dipole and the work may therefore be far from a real surface's, and so may the line-up where the crystals hardly bond.", "The joined cell has next to no gap in r²SCAN, so the offsets depend on how the states there are filled.", "The joined cell has rearranged, moving an atom of O in InGaZnO₄ by 1.8 Å, and another search could end elsewhere."]}, "run_times": ["structure search with the learned potential PET-MAD and D3 (322 atoms): 801 s on 16 vCPUs (AMD EPYC).", "r²SCAN+rVV10 potentials and edges of a bulk crystal in our DFT code, 2 runs (6 to 7 atoms): 7 to 11 s each on 16 vCPUs (AMD EPYC).", "HSE06 band edges of a bulk crystal in our DFT code, 2 runs (6 to 7 atoms): 8 to 10 s each on 16 vCPUs (AMD EPYC).", "r²SCAN+rVV10 relaxation of a slab in our DFT code (322 atoms): 2,632 s on 60 vCPUs (Intel Xeon).", "r²SCAN+rVV10 single point of a slab in our DFT code (322 atoms): 401 s on 60 vCPUs (Intel Xeon).", "r²SCAN+rVV10 relaxation of a slab in our DFT code, 2 runs (154 to 168 atoms): 273 to 1,157 s each on 16 vCPUs (AMD EPYC, Intel Xeon).", "r²SCAN+rVV10 single point of a slab in our DFT code, 2 runs (154 to 168 atoms): 162 to 215 s each on 16 vCPUs (AMD EPYC)."]}